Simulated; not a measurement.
{"material": "R-3m Ba₂PCl(0001) on P2/c InTaO₄(010)", "family": "junctions of semiconductors and insulators", "design": {"substrate": "InTaO4", "film": "Ba2PCl", "fit": 1}, "method": "One abrupt interface between two stoichiometric slabs in vacuum, at 0 K, with the film strained to the substrate. Indices are on the axes of each space group's standard setting. Each crystal was relaxed beforehand in r²SCAN+rVV10 in VASP. The learned potential PET-MAD ranked its faces and endings, and with D3 chose the arrangement, and but for magnetic metals and some other magnets set the film's thinning and inner displacements and each slab's far face, which DFT holds as they are. r²SCAN+rVV10 in our DFT code (PAW, 480 eV, dipole correction) relaxed up to 6 Å on each side of the interface, and the same atoms of each slab alone, for up to three pairs of endings. The values are those of the pair with the highest work of separation less the cost of its two cuts, which is the potential's less what the bare slabs gain in DFT. Band edges are those of the unstrained bulk crystals in HSE06, plus any spin–orbit shift from r²SCAN in VASP, lined up by the atoms' potentials in each slab's middle, and followed to the interface along any field there.", "check_against_measurements": {"summary": "The valence offsets were compared with published measurements on 103 pairs, whatever face was measured, and the conduction offsets on 40, many of them derived from measured gaps. They were 0.91 and 0.93 eV off (root mean square). Half of the valence offsets were within 0.38 eV, but 19 missed by over 1 eV, and the worst by 3.9 eV. Sorted afterwards, those with a face that is said to be made neutral by a partly filled plane, or with a warning of a field, did no better than predicting no change, and those with a gap of over 6 eV were about 1.2 eV off. The work and the dipole are unchecked. About a fifth of the library was added after this comparison: most of its magnets, ordered alloys and semimetals, every crystal of over 24 atoms, and those with Pr, Nd or a noble gas.", "properties": {"valence offset": {"bar": "missed, with a mean error in a change of 0.92 eV, against a bar of 0.35 and 1.76 for predicting no change", "least_change_taken_as_resolved": "0.95 eV"}, "conduction offset": {"bar": "missed, with a mean error in a change of 0.70 eV, against a bar of 0.35 and 1.42 for predicting no change", "least_change_taken_as_resolved": "0.95 eV"}}}, "known_limit": "Our DFT code often warns that a k-mesh, which is shifted off Γ, lacks the crystal's symmetry. For 107 bulk crystals with that warning, the HSE06 gaps were within 0.1 eV of VASP's. Its effect on the slabs is untested.", "warnings": ["Nothing tests how far the two crystals would react in time, or whether this interface could be grown. Other faces, endings or oxygen contents can give very different values."], "caution": "Some of these results are doubtful; see the notes after them.", "substrate": {"formula": "InTaO4", "space_group": "P2/c", "lattice_lengths_A": [4.837, 5.782, 5.162], "face": "(010)", "cells_in_the_ending": 1, "outer_planes_before_relaxing": "O₂, In at 0.3 Å, Ta at 1.2 Å, O₂ at 1.6 Å", "on_the_relaxed_bare_face": "each element's outermost atom lies at a depth of 0.0 Å for O, 0.5 Å for In and 1.1 Å for Ta", "hse06_gap_eV": 5.36, "r2scan_rvv10_gap_without_spin_orbit_coupling_eV": 4.31, "spin_orbit_coupling_included": true, "bare_ionisation_energy_eV": 8.06, "bare_electron_affinity_eV": 2.7}, "film": {"formula": "Ba2PCl", "space_group": "R-3m", "lattice_lengths_A": [4.645, 4.645, 22.327], "face": "(0001)", "cells_in_the_ending": 2, "outer_planes_before_relaxing": "Cl, Ba₂ at 2.0 Å", "on_the_relaxed_bare_face": "each element's outermost atom lies at a depth of 0.0 Å for Cl, 1.7 Å for Ba and 3.4 Å for P", "note": "The lattice lengths are the unstrained crystal's, and the bare levels the strained film's.", "hse06_gap_eV": 1.82, "r2scan_rvv10_gap_without_spin_orbit_coupling_eV": 1.33, "spin_orbit_coupling_included": true, "bare_ionisation_energy_eV": 4.39, "bare_electron_affinity_eV": 2.57}, "fit": "4 cells of Ba₂PCl(0001) on 3 of InTaO₄(010), with [2-1-10] along [100], in 74.9 Å² and 192 atoms; the film is strained by +4.3% and −3.9% in the plane and +0.5% along its normal", "values": {"valence_offset_eV": 3.54, "conduction_offset_eV": 0.0, "work_of_separation_J_per_m2": 0.58, "shortest_distance_across_A": 2.47, "interface_dipole_eV": -0.12, "alignment": "between types I and II, as the two conduction edges are nearly level"}, "standard_errors": {}, "definitions": {"valence_offset_eV": "The film's valence edge less the substrate's.", "conduction_offset_eV": "The film's conduction edge less the substrate's.", "work_of_separation_J_per_m2": "The energy to part the interface into two relaxed slabs, with the film still strained.", "shortest_distance_across_A": "The shortest distance between an atom of the substrate and one of the film.", "interface_dipole_eV": "How far joining raises the film's levels against the substrate's, from where a common vacuum level puts them."}, "search": ["the learned potential PET-MAD, with D3's dispersion, relaxed 32 placings, and has a work of separation of 0.66 J/m² for this one", "InTaO₄ ends, before relaxing and in one cell of its face, in O₂, In at 0.3 Å, Ta at 1.2 Å, O₂ at 1.6 Å", "Ba₂PCl(0001) is made neutral by a partly filled outer plane, and ends, before relaxing and in 2 cells of its face, in Cl, Ba₂ at 2.0 Å"], "other_endings": [], "bonding": "shortest distance across 2.47 Å (Cl–In, the film's atom first); contacts within 1.17 times their covalent radii and 0.7 Å of both atoms' shortest: Cl–In 2.7 per nm² at 2.47–2.51 Å, Ba–O 2.7 per nm² at 2.90–3.07 Å, Ba–In 1.3 per nm² at 4.03 Å", "structure": {"cell_A": [[4.837, 0.0, 0.0], [0.359, 15.482, 0.0], [0.0, 0.0, 60.48]], "symbols": "O O In Ta O O O O Ta In O O O O In Ta O O O O Ta In O O O O In Ta O O O O Ta In O O O O In Ta O O O O Ta In O O O O In Ta O O O O Ta In O O O O In Ta O O O O Ta In O O O O In Ta O O O O Ta In O O O O In Ta O O O O Ta In O O O O In Ta O O O O Ta In O O O O In Ta O O O O Ta In O O O O In Ta O O O O Ta In O O O O In Ta O O O O Ta In O O Cl Ba Ba P P Ba Ba Cl Cl Ba Ba P P Ba Ba Cl Cl Ba Ba P P Ba Ba Cl Cl Ba Ba P P Ba Ba Cl Cl Ba Ba P P Ba Ba Cl Cl Ba Ba P P Ba Ba Cl", "substrate_atoms": 144, "positions_from_the_learned_potential_A": [[1.3, 2.28, 7.7], [3.59, 0.31, 7.7], [4.92, 3.88, 8.23], [2.45, 1.29, 8.82], [1.47, 4.89, 9.33], [3.54, 2.85, 9.33], [3.47, 0.31, 10.48], [1.43, 2.28, 10.48], [2.51, 3.87, 10.93], [4.87, 1.29, 11.74], [3.74, 3.09, 12.11], [1.27, 4.65, 12.11], [1.21, 2.07, 13.46], [3.69, 0.51, 13.46], [0.09, 3.87, 13.8], [2.45, 1.29, 14.66], [1.49, 4.84, 15.08], [3.53, 2.91, 15.08], [3.47, 0.33, 16.26], [1.43, 2.25, 16.26], [2.51, 3.87, 16.67], [0.03, 1.29, 17.53], [3.75, 3.09, 17.87], [1.27, 4.65, 17.87], [1.21, 2.07, 19.24], [3.69, 0.51, 19.24], [0.09, 3.87, 19.59], [2.45, 1.29, 20.45], [1.49, 4.84, 20.86], [3.53, 2.91, 20.86], [3.47, 0.33, 22.04], [1.43, 2.25, 22.04], [2.51, 3.87, 22.45], [0.03, 1.29, 23.31], [3.75, 3.09, 23.65], [1.27, 4.65, 23.65], [1.23, 2.07, 25.03], [3.72, 0.52, 25.07], [0.09, 3.87, 25.35], [2.46, 1.31, 26.21], [1.46, 4.86, 26.67], [3.53, 2.91, 26.67], [3.52, 0.28, 27.89], [1.42, 2.27, 27.8], [2.48, 3.88, 28.32], [0.08, 1.3, 28.98], [3.6, 2.93, 29.47], [1.29, 4.75, 29.49], [1.42, 7.44, 7.7], [3.71, 5.47, 7.7], [5.04, 9.04, 8.23], [2.57, 6.45, 8.82], [1.59, 10.05, 9.33], [3.66, 8.01, 9.33], [3.59, 5.47, 10.48], [1.55, 7.44, 10.48], [2.63, 9.03, 10.93], [4.99, 6.45, 11.74], [3.86, 8.25, 12.11], [1.39, 9.81, 12.11], [1.33, 7.23, 13.46], [3.81, 5.67, 13.46], [5.05, 9.03, 13.8], [2.57, 6.45, 14.66], [1.61, 10.0, 15.08], [3.65, 8.07, 15.08], [3.59, 5.49, 16.26], [1.55, 7.42, 16.26], [2.63, 9.03, 16.67], [4.99, 6.45, 17.53], [3.86, 8.25, 17.87], [1.39, 9.81, 17.87], [1.33, 7.23, 19.24], [3.81, 5.67, 19.24], [5.05, 9.03, 19.59], [2.57, 6.45, 20.45], [1.61, 10.0, 20.86], [3.65, 8.07, 20.86], [3.59, 5.49, 22.04], [1.55, 7.42, 22.04], [2.63, 9.03, 22.45], [4.99, 6.45, 23.31], [3.86, 8.25, 23.65], [1.39, 9.81, 23.65], [1.31, 7.23, 25.02], [3.8, 5.67, 25.05], [5.02, 9.01, 25.34], [2.55, 6.45, 26.2], [1.52, 10.08, 26.61], [3.59, 8.07, 26.64], [3.53, 5.51, 27.89], [1.44, 7.51, 27.76], [2.52, 9.07, 28.25], [4.97, 6.5, 28.96], [3.66, 8.19, 29.43], [1.46, 10.13, 29.43], [1.54, 12.6, 7.7], [3.83, 10.63, 7.7], [5.16, 14.2, 8.23], [2.68, 11.61, 8.82], [1.71, 15.21, 9.33], [3.78, 13.17, 9.33], [3.71, 10.63, 10.48], [1.67, 12.6, 10.48], [2.75, 14.19, 10.93], [5.11, 11.61, 11.74], [3.98, 13.41, 12.11], [1.51, 14.97, 12.11], [1.45, 12.39, 13.46], [3.92, 10.83, 13.46], [5.17, 14.19, 13.8], [2.69, 11.61, 14.66], [1.73, 15.16, 15.08], [3.76, 13.23, 15.08], [3.71, 10.65, 16.26], [1.67, 12.58, 16.26], [2.75, 14.19, 16.67], [5.11, 11.61, 17.53], [3.98, 13.41, 17.87], [1.51, 14.97, 17.87], [1.45, 12.39, 19.24], [3.92, 10.83, 19.24], [5.17, 14.19, 19.59], [2.69, 11.61, 20.45], [1.73, 15.16, 20.86], [3.76, 13.23, 20.86], [3.71, 10.65, 22.04], [1.67, 12.58, 22.04], [2.75, 14.19, 22.45], [5.11, 11.61, 23.31], [3.98, 13.41, 23.65], [1.51, 14.97, 23.65], [1.47, 12.43, 24.98], [3.92, 10.81, 24.98], [0.36, 14.21, 25.35], [2.7, 11.62, 26.12], [1.8, 15.15, 26.67], [3.88, 13.14, 26.67], [3.67, 10.56, 27.7], [1.74, 12.63, 27.72], [2.82, 14.17, 28.29], [5.08, 11.65, 28.63], [3.92, 13.15, 29.52], [1.58, 14.92, 29.45], [3.42, 3.59, 52.78], [1.0, 2.42, 51.07], [3.49, 6.08, 50.91], [3.39, 1.06, 49.32], [1.05, 4.95, 49.26], [1.32, 15.37, 47.64], [3.46, 3.67, 47.61], [3.53, 6.33, 45.53], [1.02, 2.46, 45.53], [1.07, 5.0, 43.48], [3.4, 1.13, 43.48], [3.47, 3.74, 41.79], [1.32, 15.36, 41.79], [1.03, 2.49, 40.11], [3.71, 14.1, 40.11], [3.41, 1.16, 38.05], [1.08, 5.04, 38.05], [1.29, 15.21, 35.96], [3.47, 3.91, 36.17], [3.52, 6.23, 34.06], [1.04, 2.55, 34.81], [1.11, 4.76, 32.48], [3.42, 1.47, 33.05], [1.0, 1.78, 31.25], [3.6, 11.33, 52.78], [1.18, 10.17, 51.07], [3.67, 13.82, 50.91], [3.57, 8.81, 49.32], [1.23, 12.69, 49.26], [1.14, 7.63, 47.64], [3.64, 11.41, 47.61], [3.71, 14.07, 45.53], [1.2, 10.2, 45.53], [1.25, 12.74, 43.48], [3.58, 8.87, 43.48], [3.65, 11.49, 41.79], [1.14, 7.61, 41.79], [1.2, 10.23, 40.11], [3.53, 6.36, 40.11], [3.59, 8.91, 38.05], [1.26, 12.78, 38.05], [1.1, 7.62, 35.56], [3.59, 11.41, 35.64], [3.69, 14.1, 34.07], [1.16, 10.38, 33.95], [1.26, 13.13, 32.19], [3.54, 8.91, 32.17], [1.12, 7.38, 31.13]], "relaxed_positions_A": [[1.3, 2.28, 7.7], [3.59, 0.31, 7.7], [4.92, 3.88, 8.23], [2.45, 1.29, 8.82], [1.47, 4.89, 9.33], [3.54, 2.85, 9.33], [3.47, 0.31, 10.48], [1.43, 2.28, 10.48], [2.51, 3.87, 10.93], [4.87, 1.29, 11.74], [3.74, 3.09, 12.11], [1.27, 4.65, 12.11], [1.21, 2.07, 13.46], [3.69, 0.51, 13.46], [0.09, 3.87, 13.8], [2.45, 1.29, 14.66], [1.49, 4.84, 15.08], [3.53, 2.91, 15.08], [3.47, 0.33, 16.26], [1.43, 2.25, 16.26], [2.51, 3.87, 16.67], [0.03, 1.29, 17.53], [3.75, 3.09, 17.87], [1.27, 4.65, 17.87], [1.21, 2.07, 19.24], [3.69, 0.51, 19.24], [0.09, 3.87, 19.59], [2.45, 1.29, 20.45], [1.49, 4.84, 20.86], [3.53, 2.91, 20.86], [3.47, 0.33, 22.04], [1.43, 2.25, 22.04], [2.51, 3.87, 22.45], [0.03, 1.29, 23.31], [3.75, 3.09, 23.65], [1.27, 4.65, 23.65], [1.23, 2.07, 25.01], [3.71, 0.52, 25.05], [0.09, 3.87, 25.38], [2.45, 1.31, 26.23], [1.46, 4.86, 26.65], [3.52, 2.91, 26.65], [3.49, 0.3, 27.88], [1.39, 2.29, 27.78], [2.47, 3.89, 28.32], [0.07, 1.3, 29.01], [3.58, 2.94, 29.45], [1.27, 4.75, 29.48], [1.42, 7.44, 7.7], [3.71, 5.47, 7.7], [5.04, 9.04, 8.23], [2.57, 6.45, 8.82], [1.59, 10.05, 9.33], [3.66, 8.01, 9.33], [3.59, 5.47, 10.48], [1.55, 7.44, 10.48], [2.63, 9.03, 10.93], [4.99, 6.45, 11.74], [3.86, 8.25, 12.11], [1.39, 9.81, 12.11], [1.33, 7.23, 13.46], [3.81, 5.67, 13.46], [5.05, 9.03, 13.8], [2.57, 6.45, 14.66], [1.61, 10.0, 15.08], [3.65, 8.07, 15.08], [3.59, 5.49, 16.26], [1.55, 7.42, 16.26], [2.63, 9.03, 16.67], [4.99, 6.45, 17.53], [3.86, 8.25, 17.87], [1.39, 9.81, 17.87], [1.33, 7.23, 19.24], [3.81, 5.67, 19.24], [5.05, 9.03, 19.59], [2.57, 6.45, 20.45], [1.61, 10.0, 20.86], [3.65, 8.07, 20.86], [3.59, 5.49, 22.04], [1.55, 7.42, 22.04], [2.63, 9.03, 22.45], [4.99, 6.45, 23.31], [3.86, 8.25, 23.65], [1.39, 9.81, 23.65], [1.32, 7.23, 25.01], [3.8, 5.67, 25.04], [5.02, 9.01, 25.37], [2.55, 6.46, 26.21], [1.54, 10.07, 26.61], [3.59, 8.08, 26.63], [3.54, 5.51, 27.88], [1.44, 7.51, 27.75], [2.53, 9.07, 28.26], [4.97, 6.51, 29.0], [3.68, 8.19, 29.42], [1.47, 10.11, 29.44], [1.54, 12.6, 7.7], [3.83, 10.63, 7.7], [5.16, 14.2, 8.23], [2.68, 11.61, 8.82], [1.71, 15.21, 9.33], [3.78, 13.17, 9.33], [3.71, 10.63, 10.48], [1.67, 12.6, 10.48], [2.75, 14.19, 10.93], [5.11, 11.61, 11.74], [3.98, 13.41, 12.11], [1.51, 14.97, 12.11], [1.45, 12.39, 13.46], [3.92, 10.83, 13.46], [5.17, 14.19, 13.8], [2.69, 11.61, 14.66], [1.73, 15.16, 15.08], [3.76, 13.23, 15.08], [3.71, 10.65, 16.26], [1.67, 12.58, 16.26], [2.75, 14.19, 16.67], [5.11, 11.61, 17.53], [3.98, 13.41, 17.87], [1.51, 14.97, 17.87], [1.45, 12.39, 19.24], [3.92, 10.83, 19.24], [5.17, 14.19, 19.59], [2.69, 11.61, 20.45], [1.73, 15.16, 20.86], [3.76, 13.23, 20.86], [3.71, 10.65, 22.04], [1.67, 12.58, 22.04], [2.75, 14.19, 22.45], [5.11, 11.61, 23.31], [3.98, 13.41, 23.65], [1.51, 14.97, 23.65], [1.47, 12.43, 24.97], [3.92, 10.82, 24.97], [0.35, 14.21, 25.38], [2.69, 11.62, 26.15], [1.78, 15.16, 26.65], [3.84, 13.17, 26.66], [3.69, 10.59, 27.72], [1.68, 12.63, 27.72], [2.77, 14.17, 28.3], [5.07, 11.65, 28.75], [3.85, 13.16, 29.52], [1.52, 14.92, 29.43], [3.43, 3.56, 52.71], [1.01, 2.39, 51.0], [3.5, 6.04, 50.84], [3.4, 1.03, 49.25], [1.06, 4.91, 49.19], [1.32, 15.34, 47.57], [3.47, 3.64, 47.54], [3.53, 6.29, 45.46], [1.03, 2.42, 45.46], [1.08, 4.97, 43.4], [3.41, 1.1, 43.4], [3.47, 3.71, 41.72], [1.32, 15.32, 41.72], [1.03, 2.46, 40.03], [3.72, 14.07, 40.03], [3.41, 1.13, 37.98], [1.09, 5.0, 37.98], [1.34, 15.27, 36.07], [3.49, 3.88, 36.19], [3.55, 6.26, 34.08], [1.06, 2.53, 34.76], [1.13, 4.78, 32.55], [3.45, 1.44, 33.05], [1.03, 1.81, 31.23], [3.61, 11.3, 52.71], [1.19, 10.13, 51.0], [3.68, 13.78, 50.84], [3.58, 8.77, 49.25], [1.24, 12.66, 49.19], [1.15, 7.6, 47.57], [3.65, 11.38, 47.54], [3.71, 14.03, 45.46], [1.21, 10.16, 45.46], [1.26, 12.71, 43.4], [3.59, 8.84, 43.4], [3.65, 11.45, 41.72], [1.14, 7.58, 41.72], [1.21, 10.2, 40.03], [3.54, 6.33, 40.03], [3.59, 8.87, 37.98], [1.27, 12.74, 37.98], [1.14, 7.63, 35.66], [3.64, 11.41, 35.71], [3.74, 14.11, 34.15], [1.2, 10.35, 33.95], [1.33, 13.11, 32.35], [3.59, 8.92, 32.23], [1.17, 7.38, 31.12]], "largest_force_eV_per_A": 0.07}, "notes_on_the_results": {"warnings": ["Ba₂PCl's bare levels, and so the dipole, are those of its partly filled plane, and may be far from a real surface's. So may the line-up, where the crystals hardly bond.", "The joined cell has rearranged, moving an atom of Cl in Ba₂PCl by 2.1 Å, and another search could end elsewhere."]}, "run_times": ["structure search with the learned potential PET-MAD and D3 (192 atoms): 353 s on 16 vCPUs (AMD EPYC).", "r²SCAN+rVV10 potentials and edges of a bulk crystal in our DFT code, 2 runs (4 to 12 atoms): 5 to 6 s each on 16 vCPUs (AMD EPYC).", "HSE06 band edges of a bulk crystal in our DFT code, 2 runs (4 to 12 atoms): 8 to 13 s each on 16 vCPUs (AMD EPYC, Intel Xeon).", "r²SCAN+rVV10 relaxation of a slab in our DFT code, 3 runs (48 to 192 atoms): 60 to 916 s each on 16 vCPUs (AMD EPYC).", "r²SCAN+rVV10 single point of a slab in our DFT code, 3 runs (48 to 192 atoms): 47 to 312 s each on 16 vCPUs (AMD EPYC)."]}